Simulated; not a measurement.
{"material": "amorphous Si₉₅Ti₅ oxide", "family": "silicate, aluminate and oxynitride glasses", "design": {"Al": 0, "Mg": 0, "Sr": 0, "La": 0, "Y": 0, "Sc": 0, "Ta": 0, "Ti": 5, "nitrogen": 0}, "nominal_atomic_percent": {"Si": 31.67, "Ti": 1.67, "O": 66.67}, "method": "One small cell of this glass, which a learned potential quenched from the melt. r²SCAN in the DFT code relaxed the atoms without spin, in a cell whose volume the potential had set, and HSE06 was run on the result. A gap lies between a cell's highest filled and lowest empty levels at Γ, so tail and defect states count. The formation energy is from the elements' crystals and O₂ and N₂ molecules, with no correction. The quench is many orders of magnitude faster than any real melt's, and the glass has no hydrogen or pores, so a deposited film may be denser or lighter. This composition may crystallise or unmix when it is really melted.", "check_against_measurements": "None of these values has been checked against measurements.", "atoms_in_the_cell": {"O": 54, "Si": 25, "Ti": 2}, "shows_crystalline_order": false, "formation_energy_ev_per_atom": -2.935, "r2scan_gap_ev": 3.359, "hse06_gap_ev": 4.667, "relaxation": {"converged": true, "steps": 8, "energy_change_ev": -0.121, "largest_force_left_ev_per_angstrom": 0.031}, "structure_from_the_learned_potential": {"cubic_cell_side_angstrom": 10.746, "positions_angstrom": {"O": [[6.056, 7.873, 1.112], [4.152, 1.296, 6.51], [5.687, 2.992, 10.008], [5.227, 7.784, 4.794], [5.624, 5.359, 0.638], [9.428, 3.057, 2.916], [0.698, 2.139, 9.182], [2.533, 1.232, 2.721], [6.816, 1.163, 6.374], [10.692, 3.128, 0.689], [9.373, 0.953, 10.496], [6.154, 4.754, 8.092], [1.916, 8.693, 9.827], [9.481, 1.315, 6.706], [1.536, 0.979, 5.878], [1.195, 8.066, 4.474], [2.434, 2.976, 7.378], [10.498, 5.404, 2.078], [8.05, 3.833, 4.926], [1.034, 4.721, 8.623], [10.075, 9.738, 5.046], [3.056, 6.285, 4.535], [7.11, 4.035, 2.288], [7.216, 1.721, 3.301], [3.042, 2.86, 4.731], [3.146, 8.277, 6.293], [0.077, 7.152, 8.508], [0.548, 9.697, 7.716], [4.604, 9.515, 10.534], [5.28, 5.268, 5.491], [7.402, 9.774, 10.629], [3.579, 7.24, 0.651], [9.883, 7.995, 2.819], [2.665, 9.597, 1.468], [1.157, 3.456, 3.075], [4.952, 6.179, 2.829], [5.075, 1.791, 1.634], [9.907, 5.137, 6.702], [1.069, 0.719, 0.619], [0.597, 10.164, 2.876], [8.13, 6.265, 1.65], [8.119, 0.008, 8.405], [5.37, 9.777, 6.463], [9.908, 9.216, 9.836], [9.162, 6.036, 4.238], [1.421, 6.301, 6.493], [6.097, 10.28, 2.035], [5.202, 0.598, 4.245], [7.587, 6.065, 6.336], [5.387, 7.192, 7.32], [7.754, 4.484, 10.327], [3.531, 3.702, 2.136], [7.775, 2.677, 8.325], [2.931, 3.251, 10.063]], "Si": [[8.712, 10.337, 9.859], [4.785, 8.308, 6.277], [0.467, 8.669, 8.995], [6.853, 3.719, 9.159], [2.776, 2.038, 6.11], [8.721, 5.213, 5.561], [6.086, 5.782, 6.844], [2.624, 2.812, 3.163], [7.231, 5.043, 1.024], [8.021, 1.323, 7.446], [4.97, 6.715, 1.322], [2.163, 7.257, 5.458], [5.864, 0.946, 2.789], [0.373, 5.808, 7.612], [10.642, 3.785, 2.163], [0.03, 8.964, 3.791], [5.412, 0.541, 5.858], [7.913, 3.165, 3.413], [6.026, 9.427, 0.665], [0.057, 1.728, 10.617], [4.655, 6.31, 4.383], [1.817, 3.299, 8.842], [1.722, 0.073, 1.943], [3.16, 8.769, 0.169], [9.397, 6.447, 2.682]], "Ti": [[0.031, 0.072, 6.353], [4.363, 3.135, 0.548]]}}, "structure_relaxed_by_dft": {"cubic_cell_side_angstrom": 10.746, "positions_angstrom": {"O": [[6.002, 8.033, 1.519], [4.117, 1.234, 6.479], [5.599, 3.14, 10.097], [5.211, 7.72, 4.773], [5.815, 5.673, 0.53], [9.386, 3.078, 2.906], [0.55, 2.112, 9.139], [2.483, 1.263, 2.642], [6.785, 1.129, 6.41], [10.711, 3.083, 0.717], [9.314, 0.921, 10.538], [6.215, 4.739, 8.072], [2.002, 8.711, 9.812], [9.434, 1.273, 6.747], [1.499, 0.946, 5.817], [1.241, 8.095, 4.455], [2.361, 2.908, 7.325], [10.535, 5.394, 2.075], [8.033, 3.928, 4.929], [0.999, 4.677, 8.579], [10.083, 9.726, 5.046], [3.04, 6.237, 4.545], [7.146, 4.199, 2.268], [7.093, 1.909, 3.367], [3.064, 2.809, 4.685], [3.161, 8.259, 6.28], [0.137, 7.151, 8.538], [0.574, 9.681, 7.702], [4.701, 9.518, 10.61], [5.279, 5.22, 5.505], [7.473, 9.592, 10.639], [3.631, 7.271, 0.693], [9.966, 8.02, 2.783], [2.693, 9.627, 1.457], [1.116, 3.457, 3.141], [4.915, 6.028, 2.832], [4.973, 1.712, 1.661], [9.879, 5.203, 6.702], [1.045, 0.675, 0.547], [0.601, 10.195, 2.873], [8.257, 6.366, 1.554], [8.108, 10.681, 8.442], [5.391, 9.725, 6.457], [9.996, 9.228, 9.855], [9.171, 6.084, 4.199], [1.407, 6.314, 6.481], [6.363, 10.45, 1.998], [5.217, 0.509, 4.237], [7.571, 6.145, 6.303], [5.368, 7.162, 7.313], [7.808, 4.466, 10.322], [3.436, 3.679, 2.033], [7.674, 2.577, 8.422], [2.815, 3.095, 9.997]], "Si": [[8.736, 10.273, 9.885], [4.791, 8.266, 6.25], [0.534, 8.676, 8.993], [6.83, 3.729, 9.204], [2.747, 1.979, 6.06], [8.717, 5.303, 5.543], [6.095, 5.774, 6.835], [2.581, 2.815, 3.134], [7.31, 5.169, 0.971], [7.983, 1.26, 7.5], [5.012, 6.776, 1.407], [2.175, 7.253, 5.451], [5.876, 0.989, 2.819], [0.376, 5.821, 7.603], [10.633, 3.777, 2.176], [0.069, 8.985, 3.791], [5.404, 0.484, 5.859], [7.885, 3.3, 3.411], [6.114, 9.448, 0.761], [10.743, 1.701, 10.615], [4.641, 6.241, 4.389], [1.713, 3.217, 8.778], [1.7, 0.073, 1.891], [3.228, 8.786, 0.181], [9.468, 6.484, 2.65]], "Ti": [[0.01, 0.06, 6.367], [4.2, 2.932, 0.516]]}}, "run_times": ["a learned potential's quench at 7 K/ps in LAMMPS, 4 melts to a run, 4 runs (399 atoms): 3,412 to 3,499 s each on 4 vCPUs (AMD EPYC).", "a learned potential's quench of 6 small cells in LAMMPS (81 atoms): 179 s on 4 vCPUs (AMD EPYC).", "r²SCAN relaxation (81 atoms): 34 s on 16 vCPUs (AMD EPYC).", "r²SCAN single point, 6 runs (81 atoms): 9 to 15 s each on 16 vCPUs (AMD EPYC).", "HSE06 single point, 6 runs (81 atoms): 16 to 50 s each on 16 vCPUs (AMD EPYC).", "r²SCAN relaxation, 5 runs (81 atoms): 27 to 73 s each on 16 vCPUs (AMD EPYC, Intel Xeon)."]}